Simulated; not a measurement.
{"material": "amorphous Al₅₈La₃₃Si₉ oxide", "family": "silicate, aluminate and oxynitride glasses", "design": {"Al": 58, "Mg": 0, "Sr": 0, "La": 33, "Y": 0, "Sc": 0, "Ta": 0, "Ti": 0, "nitrogen": 0}, "nominal_atomic_percent": {"Al": 22.79, "La": 12.97, "Si": 3.54, "O": 60.71}, "method": "One small cell of this glass, which a learned potential quenched from the melt. r²SCAN in the DFT code relaxed the atoms without spin, in a cell whose volume the potential had set, and HSE06 was run on the result. A gap lies between a cell's highest filled and lowest empty levels at Γ, so tail and defect states count. The formation energy is from the elements' crystals and O₂ and N₂ molecules, with no correction. The quench is many orders of magnitude faster than any real melt's, and the glass has no hydrogen or pores, so a deposited film may be denser or lighter. This composition may crystallise or unmix when it is really melted.", "check_against_measurements": "None of these values has been checked against measurements.", "atoms_in_the_cell": {"Al": 19, "La": 11, "O": 49, "Si": 2}, "shows_crystalline_order": false, "formation_energy_ev_per_atom": -3.353, "r2scan_gap_ev": 4.235, "hse06_gap_ev": 5.298, "relaxation": {"converged": true, "steps": 8, "energy_change_ev": -0.079, "largest_force_left_ev_per_angstrom": 0.019}, "structure_from_the_learned_potential": {"cubic_cell_side_angstrom": 10.377, "positions_angstrom": {"Al": [[8.743, 7.498, 3.714], [5.577, 7.213, 6.7], [3.244, 8.523, 8.736], [0.08, 7.952, 8.545], [1.195, 9.568, 3.45], [2.581, 6.273, 7.187], [0.267, 8.094, 5.613], [5.765, 8.371, 3.763], [4.286, 1.252, 9.585], [0.373, 2.463, 2.606], [6.417, 9.605, 8.612], [7.374, 1.639, 6.863], [8.313, 7.334, 7.017], [8.459, 8.901, 0.512], [5.043, 0.764, 4.932], [2.258, 10.356, 6.51], [3.909, 4.349, 9.249], [4.106, 5.936, 4.269], [6.825, 4.517, 7.834]], "La": [[10.295, 4.535, 9.002], [5.892, 6.491, 0.455], [7.672, 2.289, 0.392], [4.292, 9.709, 1.4], [4.064, 3.122, 2.256], [2.185, 6.731, 1.218], [0.715, 4.958, 4.49], [7.23, 3.935, 4.2], [3.447, 2.999, 6.39], [0.693, 0.632, 10.248], [8.38, 0.583, 3.66]], "O": [[10.245, 8.42, 3.761], [8.101, 3.855, 8.829], [7.701, 4.931, 1.078], [6.934, 8.652, 10.028], [5.242, 7.676, 2.257], [3.894, 0.515, 6.222], [5.475, 5.045, 8.852], [7.072, 2.293, 2.738], [4.003, 7.433, 7.493], [3.483, 5.271, 5.805], [1.426, 1.536, 6.305], [2.197, 8.985, 2.156], [0.296, 3.841, 6.574], [10.364, 5.68, 0.854], [5.136, 7.27, 4.981], [10.181, 2.551, 0.919], [6.711, 0.813, 5.452], [5.399, 1.585, 0.541], [6.926, 6.011, 6.84], [0.114, 2.101, 8.504], [1.71, 7.263, 8.691], [2.095, 9.775, 8.164], [0.475, 0.712, 2.969], [1.288, 6.724, 6.059], [9.022, 5.769, 3.222], [4.977, 9.936, 3.678], [9.805, 8.709, 7.073], [4.07, 2.681, 8.653], [3.789, 7.882, 10.308], [9.056, 1.651, 6.282], [1.573, 9.382, 5.209], [2.889, 1.021, 0.288], [7.137, 0.814, 8.396], [5.23, 4.891, 3.39], [2.552, 4.804, 8.231], [8.464, 0.103, 1.246], [4.675, 9.967, 8.967], [9.985, 8.85, 9.985], [6.594, 3.246, 6.619], [7.463, 8.658, 3.84], [3.748, 4.858, 0.547], [8.457, 7.45, 1.582], [6.767, 8.429, 7.285], [9.561, 3.11, 3.745], [9.036, 6.999, 5.415], [4.522, 2.359, 4.4], [2.622, 6.12, 3.346], [1.853, 3.325, 3.007], [9.241, 6.617, 8.392]], "Si": [[8.927, 5.845, 1.572], [0.064, 2.244, 6.876]]}}, "structure_relaxed_by_dft": {"cubic_cell_side_angstrom": 10.377, "positions_angstrom": {"Al": [[8.741, 7.481, 3.738], [5.595, 7.221, 6.699], [3.263, 8.538, 8.731], [0.093, 7.943, 8.553], [1.203, 9.562, 3.444], [2.595, 6.286, 7.185], [0.28, 8.087, 5.621], [5.754, 8.388, 3.764], [4.259, 1.27, 9.564], [0.346, 2.461, 2.633], [6.414, 9.623, 8.605], [7.382, 1.646, 6.875], [8.333, 7.332, 7.031], [8.454, 8.894, 0.494], [5.058, 0.799, 4.928], [2.272, 10.34, 6.5], [3.92, 4.353, 9.232], [4.094, 5.952, 4.248], [6.843, 4.509, 7.831]], "La": [[10.3, 4.505, 9.031], [5.884, 6.453, 0.491], [7.652, 2.279, 0.37], [4.346, 9.734, 1.37], [4.011, 3.144, 2.258], [2.163, 6.783, 1.203], [0.68, 4.957, 4.492], [7.172, 3.868, 4.196], [3.353, 3.011, 6.37], [0.69, 0.617, 10.307], [8.392, 0.573, 3.66]], "O": [[10.243, 8.412, 3.767], [8.135, 3.841, 8.801], [7.706, 4.912, 1.079], [6.919, 8.673, 10.022], [5.219, 7.682, 2.27], [3.892, 0.536, 6.198], [5.511, 5.012, 8.882], [7.055, 2.239, 2.718], [4.027, 7.434, 7.5], [3.501, 5.288, 5.795], [1.396, 1.483, 6.285], [2.195, 9.02, 2.12], [0.353, 3.799, 6.568], [10.356, 5.681, 0.874], [5.138, 7.279, 4.98], [10.174, 2.555, 0.937], [6.727, 0.84, 5.445], [5.371, 1.655, 0.515], [6.934, 6.019, 6.856], [0.134, 2.091, 8.519], [1.734, 7.277, 8.706], [2.111, 9.776, 8.152], [0.476, 0.707, 2.968], [1.289, 6.714, 6.071], [8.998, 5.767, 3.219], [5.008, 9.971, 3.667], [9.81, 8.69, 7.078], [4.021, 2.684, 8.619], [3.803, 7.91, 10.315], [9.057, 1.655, 6.302], [1.599, 9.352, 5.201], [2.89, 1.01, 0.304], [7.134, 0.835, 8.418], [5.23, 4.925, 3.341], [2.571, 4.82, 8.216], [8.477, 0.093, 1.243], [4.679, 9.981, 8.967], [9.994, 8.837, 9.993], [6.594, 3.247, 6.624], [7.458, 8.634, 3.854], [3.747, 4.862, 0.535], [8.422, 7.442, 1.556], [6.776, 8.453, 7.273], [9.518, 3.076, 3.766], [9.059, 6.984, 5.431], [4.567, 2.407, 4.408], [2.608, 6.103, 3.321], [1.823, 3.311, 3.072], [9.258, 6.603, 8.398]], "Si": [[8.915, 5.852, 1.569], [0.074, 2.213, 6.892]]}}, "run_times": ["a learned potential's quench at 7 K/ps in LAMMPS, 4 melts to a run, 4 runs (397 to 402 atoms): 3,218 to 4,035 s each on 4 vCPUs (AMD EPYC).", "a learned potential's quench of 6 small cells in LAMMPS (79 atoms): 164 s on 4 vCPUs (AMD EPYC).", "r²SCAN relaxation, 6 runs (79 to 81 atoms): 38 to 178 s each on 16 vCPUs (Intel Xeon).", "r²SCAN single point, 6 runs (79 to 81 atoms): 9 to 16 s each on 16 vCPUs (Intel Xeon).", "HSE06 single point, 6 runs (79 to 81 atoms): 18 to 21 s each on 16 vCPUs (Intel Xeon)."]}